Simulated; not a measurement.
{"formula": "Ba3Si4As6", "space_group": "P2_1/m", "property": "orbital make-up of the electronic states", "method": {"name": "r²SCAN+rVV10, with Löwdin's projections of the states", "program": "our DFT code", "known_error": "In our tests on 61 crystals, our DFT code and VASP agreed within 0.05 eV on a centre and 1 point on a share nine times in ten, but another choice of orbitals often changes a share by 10 to 60% of itself, and typically moves a centre by 0.1 eV, or by 0.3 for an early metal's d and 0.7 for a metal's p."}, "notes": ["Our DFT code projects the states on free atoms' orbitals, made orthogonal by Löwdin's method, and our own script averages over energy, so counts and shares are approximate.", "A shell's centre is the mean energy of the middle 80% of its filled states, over all its element's atoms, and its marks are the means around their 10% and 90% points. Its count includes its share of the bonds, so a formally empty shell has one too.", "Energies are from the valence-band top, and states are counted down to −17 eV. A shell may have gaps between its marks, so its centre is a mean and needn't be a level. Weight in a distant band can pull a mark far out, and the centre too.", "The shares of the highest filled and the lowest empty state are means over any states that are degenerate with them. Those within 0.3 eV can differ, since a flatter band nearby can outweigh that state.", "The rest of the states lies in shells that aren't named, such as most elements' outer s, or in no orbital, as between the atoms. Most metals' empty p shells aren't projected on, so their neighbours' counts and shares take in part of that weight.", "The empty d shell of Ba is projected on for the shares, and not for the counts.", "The d shell of Ba is wide enough to take in part of the neighbours' states, so its weight in the filled states can be too high.", "These states are calculated without spin–orbit coupling, which would split Ba 5p."], "caution": "The crystal's structure or ground state is in some doubt; see the notes after the results.", "structure": {"cell": {"a": 7.801, "b": 7.439, "c": 11.857, "beta": 99.47}, "sites": [["Ba", "2e", 0.0029, 0.25, 0.0123], ["Ba", "2e", 0.4128, 0.25, 0.6491], ["Ba", "2e", 0.908, 0.25, 0.6371], ["Si", "2e", 0.3219, 0.25, 0.2979], ["Si", "2e", 0.8273, 0.25, 0.2984], ["Si", "4f", 0.4779, 0.5802, 0.9128], ["As", "2e", 0.1055, 0.25, 0.4185], ["As", "2e", 0.6035, 0.25, 0.4173], ["As", "4f", 0.2006, 0.0056, 0.8193], ["As", "4f", 0.2909, 0.5054, 0.1803]], "relaxed_in": "r²SCAN+rVV10", "starting_structure": "a guess, made by putting other elements into another crystal's structure, and relaxing or resizing it with learned potentials"}, "values": {"filled_shells": {"Ba 5p": {"electrons_per_atom": 6.0, "centre_eV": -13.62, "lower_mark_eV": -14.1, "upper_mark_eV": -12.6}, "Si 3p": {"electrons_per_atom": 2.5, "centre_eV": null, "lower_mark_eV": null, "upper_mark_eV": -1.8}, "As 4s": {"electrons_per_atom": 1.7, "centre_eV": -10.42, "lower_mark_eV": -12.8, "upper_mark_eV": -5.0}, "As 4p": {"electrons_per_atom": 4.1, "centre_eV": -2.47, "lower_mark_eV": -6.3, "upper_mark_eV": -0.8}}, "shares_within_0.3_eV_of_the_valence_band_top_percent": {"As 4p": 88, "Ba 5d": 6, "Si 3p": 2, "As 4s": 1, "the rest": 4}, "shares_within_0.3_eV_of_the_conduction_band_bottom_percent": {"Ba 5d": 36, "Si 3p": 22, "As 4p": 15, "As 4s": 6, "the rest": 20}, "shares_of_the_highest_filled_state_percent": {"As 4p": 92, "Si 3p": 3, "the rest": 4}, "shares_of_the_lowest_empty_state_percent": {"Ba 5d": 50, "Si 3p": 18, "As 4p": 13, "As 4s": 5, "the rest": 14}}, "ground_state": {"method": "r²SCAN+rVV10", "program": "our DFT code", "energy_above_hull_meV_per_atom": 0, "magnetic_order": "none"}, "notes_on_the_results": {"notes": ["Part of Si 3p lies far down, among the s bands, which pull its lower mark down to −11.1 eV, and can pull its centre too, which comes out at −4.72 eV, so neither is given as a value.", "The highest energy at which Ba 5p holds most of the states is −13.00 eV, with no empty range between that and the next filled states.", "The remaining notes are on the crystal's structure and ground state.", "At its size, the gap in r²SCAN+rVV10 is typically 20 to 40% too narrow, by our tests, and can be under half the real one."]}, "run_times": {"this_property": ["Our DFT code, r²SCAN+rVV10 single point with density of states, 2 runs (26 atoms, 48 k-points, 320-point k-mesh for the density of states): 94 s to 2.0 min each on 16 vCPUs (AMD EPYC).", "Of these, the runs added for the analysis of the shells (methods run: r²SCAN+rVV10) used 25 vCPU-minutes.", "Of these, the runs added for the analysis of the band edges (methods run: r²SCAN+rVV10) used 32 vCPU-minutes.", "A calculation may also rest on runs that weren't added for it."]}}